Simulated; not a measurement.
{"reaction": "Hf(CH3O)3Cp + SiH(OSiH3)3 → Hf(Si(OSiH3)3)(CH3O)3 + CpH", "site": "SiH(OSiH3)3 stands for a hydride. The surface is silica.", "what": "Exchange. It breaks Hf–C and H–Si, and makes Hf–Si and H–C.", "abbreviations": {"CpH": "cyclopentadiene, C5H6", "Cp": "cyclopentadienyl, C5H5"}, "about": "In area-selective deposition, unwanted growth often starts at a few sites or flaws of the surface that should stay bare. This is one first reaction at such a site, of a precursor, a fragment of one, an inhibitor, a co-reactant or a by-product. The second reactant is a small molecule that stands for one site of a surface, and its other groups only cap the bonds that would go on into the solid. It's free in the gas, so it lacks the solid's stiffness, crowding and neighbouring sites, and a cap that bends round and binds can set a value or a trend. Each molecule is taken as a monomer, though some dimerise, as many of Al's do. The entropies and rates are those of two free molecules, so they don't give a chance of sticking to a surface. The reaction was listed by rule, so the same pair may react faster in another way, and its molecules may never have been made. A complex may be held by a cap, and needn't be the lowest. Formulas show which atoms were joined at the start, and no multiple bonds.", "method": {"program": "PySCF 2.15.1, in Gaussian basis sets with density fitting. Elements beyond Kr have scalar-relativistic core potentials, and lighter ones no relativity.", "search": "The learned potential OrbMol-v2 searched each molecule's shapes, conformers and spins. It sought the path from random guesses with the bonds half made, and by drawing the free molecules together, and followed each saddle down on both sides. Isomers of one complex are taken to interconvert freely.", "structures": "The lowest few forms of each molecule and the lowest path's saddles were relaxed in ωB97X-D3(BJ), in def2-TZVP with def2-SVP on C and H. So were that path's intermediates, and the reactants' complex and the deepest one where the potential binds them by over 34 kJ/mol, in one whole spin. That functional also gave the harmonic vibrations (by finite differences), the dipoles, the Mayer bond orders and the Hirshfeld charges, whose free atoms are spherical, spin-restricted Hartree–Fock ones.", "energies": "Single points on those structures in def2-TZVPD, with no counterpoise correction. ωB97M-V is the main method, and each molecule has the spin that is lowest in it. Open shells are unrestricted, and so is a singlet saddle, pair's complex or molecule with a partly filled d shell, where ωB97X-D3(BJ) finds that lower. Those states were tested for stability only in that functional, from which the others start. The d⁰ molecules of Cr, Ru and Os were tested too, unless a doubt says otherwise, but are taken as open shells only where all four functionals prefer that by 8 kJ/mol or more, since exact exchange favours it. Other singlet molecules are restricted and untested. r²SCAN has no exact exchange, and usually puts barriers too low. Spin–orbit coupling is left out, but for the levels of free O, OH and halogen atoms, which are from separate first-order PBE0 runs in our DFT code.", "thermal_terms": "Ideal gases at 1 bar, of rigid rotors with unscaled harmonic vibrations, each in one conformer. The entropy of modes under about 100 cm⁻¹ is damped by Grimme's formula. All the methods share these terms.", "rates": "Transition-state theory from the free reactants over each saddle, with Eckart's tunnelling. That is in series with their meeting, as hard spheres 5 Å across, and with the products' parting, by detailed balance with such a meeting (or for a single product, with its falling apart at kT/h). They're forward rates, in the limit of high pressure, with any complex in a steady state. An error of 10 kJ/mol changes one eightfold at 300 °C. The shared entropies' error can be tenfold too, and isn't in the spread."}, "known_errors": ["Against measurements on small molecules, ωB97M-V missed three of our five marks. Its reaction enthalpies are off by 7 kJ/mol on average (8%) in 27 cases with no transition metal, which passed, and by 20 (24%) in 14 with one, which missed. Its 16 rates of abstraction are off threefold on average, which passed. Its 12 other rates are off twentyfold, and their changes between like cases by 106%, which missed. The worst are its only two of transition metals: Ti(NMe2)4 with NH3 is ten million times too slow, for no known reason, and Fe(CO)4 with H2, which changes spin, 20,000 times too fast. Its 20 activation energies are off by 7 kJ/mol (42%), which missed. In that order CCSD(T), which lacks that Ti case, is off by 6%, 16%, elevenfold, eightfold and 21%. Four more cases have no calculated rate. Nearly all the rates are of silanes and germanes, and none is of Mo, W, Ru, Rh or Ir, nor of an exchange between centres, a silylation, an addition to an oxo or a transfer of O.", "In 47 random cases with a rate, most of them small, a separate search from other random starts gave one over ten times higher in 1 (2%), by 300,000 times, and over ten times lower in 2.", "DFT refines only the potential's lowest saddle for a stage, unless that fails. ", "No site's model was checked against a measurement on a surface. So a small difference between two sites may be chance."], "molecules": {"Hf(CH3O)3Cp": {"spin": "singlet", "reacting_bonds": ["Hf–C 2.51 Å, order 0.32; summed over that group's 5 donor atoms, 1.56"], "charges_e": ["Hf +0.73"], "dipole_D": 1.52, "symmetry_number": 1}, "SiH(OSiH3)3": {"spin": "singlet", "reacting_bonds": ["H–Si 1.47 Å, order 0.97"], "dipole_D": 0.9, "symmetry_number": 3}, "Hf(Si(OSiH3)3)(CH3O)3": {"spin": "singlet", "reacting_bonds": ["Hf–Si 2.72 Å, order 0.90"], "charges_e": ["Hf +0.74"], "dipole_D": 4.46, "symmetry_number": 1}, "CpH": {"spin": "singlet", "reacting_bonds": ["H–C 1.11 Å, order 0.92"], "dipole_D": 0.49, "symmetry_number": 2}}, "reaction_enthalpy_at_298_K_kJ_mol": {"ωB97M-V": 179.3, "PW6B95-D3(BJ)": 176.4, "PBE0-D3(BJ)": 168.2, "r²SCAN-D4": 178.1, "range": "11.1 kJ/mol, 6% of their mean size", "signs": "agree"}, "of_which_zero_point_kJ_mol": 1.5, "reaction_entropy_at_298_K_J_mol_K": 6.8, "ωB97M-V_reaction_free_energy_at_1_bar_kJ_mol": {"100 °C": 177.0, "200 °C": 176.6, "300 °C": 176.3, "400 °C": 176.0}, "paths": [{"whole_spin": "singlet", "tries": 200, "path": "The lowest found. A lower one may exist.", "stages": [{"saddle_between": "the reactants' complex and the products' complex, by descents in DFT", "imaginary_mode_cm-1": "56i", "enthalpy_over_the_free_reactants_at_298_K_kJ_mol": {"ωB97M-V": 230.0, "PW6B95-D3(BJ)": 223.8, "PBE0-D3(BJ)": 224.3, "r²SCAN-D4": 224.2, "range": "6.2 kJ/mol, 3% of their mean size", "signs": "agree"}, "of_which_zero_point_kJ_mol": 7.0, "entropy_at_298_K_J_mol_K": -221.5, "parting": ["Hf–C 2.65 Å, order 0.21; summed over that group's 5 donor atoms, 0.72", "H–Si 2.58 Å, order 0.03"], "forming": ["Hf–Si 2.75 Å, order 0.83", "H–C 1.12 Å, order 0.84"], "other_bonds_between_the_two": ["Hf–Si 3.38 Å, order 0.13", "Hf–H 2.34 Å, order 0.17"], "charge_on_the_first_reactants_atoms_e": 0.25, "structure_Å": "Hf 0.00 0.00 0.00; C 0.54 -2.35 2.15; H 1.24 -1.86 2.86; H 1.12 -3.05 1.53; H -0.19 -2.93 2.73; O -0.11 -1.39 1.37; C 2.33 1.91 1.18; H 2.26 2.67 1.97; H 3.13 1.20 1.47; H 2.65 2.41 0.24; O 1.11 1.26 1.01; C -0.72 -2.65 -1.44; H -0.62 -3.16 -2.42; H -1.79 -2.65 -1.17; H -0.19 -3.27 -0.69; O -0.19 -1.36 -1.51; C -2.65 0.23 -1.04; H -2.94 -0.44 -1.86; C -2.73 -0.03 0.28; H -3.10 -0.95 0.75; C -2.18 1.12 1.03; H -2.10 1.17 2.12; C -1.77 2.06 0.15; H -1.29 3.01 0.39; C -2.02 1.57 -1.25; H -2.63 2.27 -1.85; Si -0.17 -0.62 -4.38; H 0.57 -1.90 -4.18; H -0.22 -0.34 -5.84; H -1.58 -0.79 -3.93; O 0.55 0.66 -3.66; Si 1.39 0.82 -2.23; H -1.07 1.49 -1.84; O 2.64 -0.31 -2.34; Si 2.78 -1.48 -1.22; H 2.06 -1.09 0.04; H 2.28 -2.81 -1.65; H 4.21 -1.61 -0.82; O 2.15 2.28 -2.39; Si 3.47 2.74 -3.24; H 3.40 4.21 -3.45; H 3.54 2.07 -4.56; H 4.71 2.44 -2.48"}], "lowest_complexes_found": [{"what": "the reactants' complex", "enthalpy_over_the_free_reactants_at_298_K_kJ_mol": {"ωB97M-V": -59.1, "PW6B95-D3(BJ)": -57.7, "PBE0-D3(BJ)": -49.4, "r²SCAN-D4": -48.4, "range": "10.7 kJ/mol, 20% of their mean size", "signs": "agree"}, "entropy_at_298_K_J_mol_K": -241.8, "parting": ["Hf–C 2.49 Å, order 0.36; summed over that group's 5 donor atoms, 1.74", "H–Si 1.47 Å, order 0.97"], "forming": ["Hf–Si 3.41 Å, order 0.02", "H–C 3.23 Å, order 0.00"], "other_bonds_between_the_two": ["Hf–O 2.26 Å, order 0.32", "O–Si 1.92 Å, order 0.55"], "charge_on_the_first_reactants_atoms_e": 0.19}]}], "rates": {"°C": [100, 200, 300, 400], "log10_rate_constant_cm3_per_molecule_and_s": {"ωB97M-V": [-50.1, -43.1, -38.4, -35.1], "PW6B95-D3(BJ)": [-49.2, -42.4, -37.8, -34.6], "PBE0-D3(BJ)": [-49.3, -42.4, -37.9, -34.7], "r²SCAN-D4": [-49.3, -42.4, -37.9, -34.6], "range": [0.9, 0.7, 0.6, 0.5]}, "ωB97M-V_log10_chance_per_collision": [-40.4, -33.4, -28.8, -25.5], "ωB97M-V_limited_at_300_°C_by": "a saddle", "ωB97M-V_tunnelling_factor_at_the_highest_saddle": [1.0, 1.0, 1.0, 1.0]}, "doubts": ["Some of these results are doubtful; see the notes after them."], "notes_on_the_results": {"doubts": ["The highest saddle is also held by another of the model's groups (Hf–H 2.34 Å, order 0.17). Unless that is a neighbouring group of the site itself, a surface may not offer it, so the saddle may lie too low."]}, "run_times": ["search over shapes, conformers and spins, with the learned potential OrbMol-v2, 2 runs (26 to 32 atoms): 138 to 162 s each on 16 vCPUs (AMD EPYC).", "ωB97X-D3(BJ) relaxations and vibrations, and single points in four functionals, in PySCF (26 atoms): 2,390 s on 16 vCPUs (AMD EPYC).", "search over shapes, conformers and spins, with the learned potential OrbMol-v2, 2 runs (11 to 17 atoms): 20 to 73 s each on 4 vCPUs (AMD EPYC).", "ωB97X-D3(BJ) relaxations and vibrations, and single points in four functionals, in PySCF (17 atoms): 1,118 s on 8 vCPUs (AMD EPYC).", "ωB97X-D3(BJ) relaxations and vibrations, and single points in four functionals, in PySCF (32 atoms): 5,344 s on 32 vCPUs (AMD EPYC).", "ωB97X-D3(BJ) relaxations and vibrations, and single points in four functionals, in PySCF (11 atoms): 154 s on 4 vCPUs (AMD EPYC).", "search for a reaction's path, with the learned potential OrbMol-v2 (43 atoms): 3,620 s on 16 vCPUs (AMD EPYC).", "ωB97X-D3(BJ) saddle search and vibrations, and single points in four functionals, in PySCF (43 atoms): 36,849 s on 32 vCPUs (AMD EPYC).", "ωB97X-D3(BJ) relaxation of a complex, its vibrations, and single points in four functionals, in PySCF (43 atoms): 15,120 s on 32 vCPUs (AMD EPYC).", "search for a reaction's path, with the learned potential OrbMol-v2 (43 atoms): 1,796 s on 32 vCPUs (Intel Xeon)."]}